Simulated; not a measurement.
{"formula": "Mg3RhIn", "space_group": "Cmcm", "property": "Bader charges", "method": {"name": "r²SCAN, with Bader's analysis of the density", "program": "our DFT code", "known_error": "In our tests on over 100 crystals, our DFT code's and VASP's mean charges of an element differed by 0.01 e in the median, and by about 0.3 e at most, in perchlorates, where our DFT code's match a calculation with all the electrons."}, "notes": ["A Bader charge is not an oxidation state: in a salt it's usually smaller, and in an alloy it also counts how the atoms share the space.", "Our own script averages the atoms' charges, and gives any maximum of the density on a bond between two like atoms of a non-metal or metalloid to those atoms.", "Electrons between the atoms, as in an electride, count as an atom's unless the density has a maximum there."], "values": {"mean_charges_e": {"Mg": 1.47, "Rh": -3.32, "In": -1.09}, "mean_basin_volumes_Å3": {"Mg": 7.3, "Rh": 41.9, "In": 33.7}}, "structure": {"cell": {"a": 4.441, "b": 9.87, "c": 8.891}, "sites": [["Mg", "4c", 0, 0.4204, 0.25], ["Mg", "8f", 0, 0.2987, 0.5893], ["Rh", "4c", 0, 0.145, 0.25], ["In", "4a", 0, 0, 0]], "relaxed_in": "r²SCAN", "starting_structure": "a guess, made by putting other elements into another crystal's structure, and relaxing or resizing it with learned potentials"}, "ground_state": {"method": "r²SCAN", "program": "our DFT code", "energy_above_hull_meV_per_atom": 0, "magnetic_order": "none"}, "run_times": {"this_property": ["Our DFT code, r²SCAN single point with Bader charges (10 atoms, 450 k-points): 40 s on 4 vCPUs (AMD EPYC)."]}}